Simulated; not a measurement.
{"formula": "La5Ir2In", "space_group": "I4/mcm", "property": "orbital make-up of the electronic states", "method": {"name": "r²SCAN, with Löwdin's projections of the states", "program": "our DFT code", "known_error": "In our tests on 61 crystals, our DFT code and VASP agreed within 0.05 eV on a centre and 1 point on a share nine times in ten, but another choice of orbitals often changes a share by 10 to 60% of itself, and typically moves a centre by 0.1 eV, or by 0.3 for an early metal's d and 0.7 for a metal's p."}, "notes": ["Our DFT code projects the states on free atoms' orbitals, made orthogonal by Löwdin's method, and our own script averages over energy, so counts and shares are approximate.", "A shell's centre is the mean energy of the middle 80% of its filled states, over all its element's atoms, and its marks are the means around their 10% and 90% points. Its count includes its share of the bonds, so a formally empty shell has one too.", "Energies are from the Fermi level, and states are counted down to −12 eV, or −17 for La 5d, In 5s and In 5p. A shell may have gaps between its marks, so its centre is a mean and needn't be a level. Weight in a distant band can pull a mark far out, and the centre too.", "Densities of states are of both spins, and are converged to about 5%, except beside narrow peaks and in dips. Those at the Fermi level are averaged over about 0.1 eV, so beside a steep edge they take in its tail.", "The rest of the states lies in shells that aren't named, such as most elements' outer s, or in no orbital, as between the atoms. Most metals' empty p shells aren't projected on, so their neighbours' counts and shares take in part of that weight.", "The d shell of La is wide enough to take in part of the neighbours' states, so its weight in the filled states and at the Fermi level can be too high.", "The f shell of La is empty in the free atom, so its count is mixed in from other states, and its weight in the filled states and at the Fermi level depends much on the projection.", "These states are calculated without spin–orbit coupling, which would split In 5p and Ir 5d."], "caution": "The crystal's structure or ground state is in some doubt; see the notes after the results.", "values": {"filled_shells": {"La 5d": {"electrons_per_atom": 2.1, "centre_eV": -1.97, "lower_mark_eV": -4.1, "upper_mark_eV": -0.2}, "La 4f": {"electrons_per_atom": 0.2, "centre_eV": -1.72, "lower_mark_eV": -3.3, "upper_mark_eV": -0.2}, "Ir 5d": {"electrons_per_atom": 8.0, "centre_eV": -2.65, "lower_mark_eV": -3.3, "upper_mark_eV": -1.9}, "In 5s": {"electrons_per_atom": 1.2, "centre_eV": -5.32, "lower_mark_eV": -5.6, "upper_mark_eV": -4.0}, "In 5p": {"electrons_per_atom": 2.3, "centre_eV": -1.08, "lower_mark_eV": -2.3, "upper_mark_eV": -0.3}}, "states_at_the_fermi_level_per_eV_per_atom": 0.94, "mean_states_per_eV_per_atom_in_ranges_from_the_fermi_level": {"−1.5 to 0 eV": 0.72, "−0.3 to 0 eV": 1.1, "0 to 0.3 eV": 0.93, "0 to 1.5 eV": 1.26}, "shares_at_the_fermi_level_percent": {"La 5d": 64, "In 5p": 10, "La 4f": 7, "Ir 5d": 6, "the rest": 13}, "states_at_the_fermi_level_per_eV_per_atom_of_its_element": {"La 5d": 0.97, "La 4f": 0.1, "Ir 5d": 0.23, "In 5s": 0.029, "In 5p": 0.73}}, "structure": {"cell": {"a": 8.115, "c": 14.409}, "sites": [["La", "4c", 0, 0, 0], ["La", "16l", 0.1615, 0.6615, 0.1303], ["Ir", "8h", 0.3604, 0.8604, 0], ["In", "4a", 0, 0, 0.25]], "relaxed_in": "r²SCAN", "starting_structure": "a guess, made by putting other elements into another crystal's structure, and relaxing or resizing it with learned potentials"}, "ground_state": {"method": "r²SCAN", "program": "our DFT code", "energy_above_hull_meV_per_atom": 0, "magnetic_order": "ferromagnetic"}, "notes_on_the_results": {"notes": ["Within 1.5 eV of the Fermi level the density of states, per eV and atom and averaged over about 0.1 eV, is highest (1.78) at +1.25 eV. Within 1.5 eV of the Fermi level it is lowest (0.37) at −0.55 eV.", "The remaining notes are on the crystal's structure and ground state.", "DFT often gives a metal weak moments that the real one lacks, so this one's may not be real."]}, "run_times": {"this_property": ["Our DFT code, r²SCAN single point with density of states (16 atoms, 5×5×5 k-mesh, 10×10×10 k-mesh for the density of states, spin-polarised): 1.8 min on 16 vCPUs (AMD EPYC)."]}}